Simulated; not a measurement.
{"formula": "La2B5", "space_group": "C2/c", "property": "magnetic ground state among collinear orders", "method": {"name": "r²SCAN", "program": "dft", "known_error": "On metals with no moment on V to Ni or in an f shell in our tests, it told rightly whether a magnet has a net moment or is an antiferromagnet in 4 of 7, gave moments to 7 of 18 that have no magnetic order, and made weak magnets' moments several times too large. Its competing phases and elements may have used any of our builds. Put on one zero, their energies agreed within 0.13 meV per atom in nine of ten, but about one magnetic run in fifty ended in another state."}, "notes": ["The moments are spins alone, and a site's is that within a sphere whose radius is about 0.4 of its atom's shortest bond.", "A label such as La1 counts that element's sites, in the structure's order.", "The polarisation is averaged over about 0.1 eV."], "caution": "Some of these results are doubtful; see the notes after them.", "values": {"magnetic_order": "ferromagnetic", "kind_of_order_is_decided_in_this_method": false, "net_moment_μB_per_formula_unit": 0.45, "magnetisation_T": 0.052, "site_moments_μB": {"La1": 0.05, "La2": 0.04}, "spin_polarisation_at_fermi_level_percent": 16, "list_of_orders": [{"order": "parallel spins", "energy_meV_per_magnetic_atom": 0}, {"order": "no moments", "energy_meV_per_magnetic_atom": 21}]}, "structure": {"cell": {"a": 15.645, "b": 7.414, "c": 7.442, "beta": 111.13}, "sites": [["La", "8f", 0.1185, 0.0647, 0.2166], ["La", "8f", 0.1173, 0.4273, 0.5837], ["B", "8f", 0.0462, 0.2468, 0.8407], ["B", "8f", 0.1615, 0.25, 0.9334], ["B", "8f", 0.249, 0.2909, 0.169], ["B", "8f", 0.2497, 0.3451, 0.4045], ["B", "8f", 0.2499, 0.4199, 0.9586]], "relaxed_in": "r²SCAN", "starting_structure": "a guess, made by putting other elements into another crystal's structure, and relaxing or resizing it with learned potentials"}, "ground_state": {"method": "r²SCAN", "program": "dft", "energy_above_hull_meV_per_atom": 6}, "notes_on_the_results": {"notes": ["By their coarse meshes of k-points, the list's energies can be several meV off.", "The magnetic order is undecided, since a rougher run with opposed spins, which are slight within the atomic spheres, ended near or below parallel spins and wasn't followed up. The values are for the lowest of the other states. DFT often gives a metal weak moments that the real one lacks, so this one's may not be real.", "No state is clearly lower than this one, of those found from nine collinear starts. The list's distances and energies, per La, are from rougher runs with fewer k-points, on the structure relaxed from parallel spins. With the two compared states relaxed and with the full k-points, the best other state lies 15.5 meV per La higher. Most of the moment lies outside the spheres of the atoms that count as magnetic, so these energies aren't couplings between those atoms' spins. One rougher run, whose opposed spins are slight within the atomic spheres, ended 0.6 meV per La above parallel spins, and isn't counted among the other states. So parallel spins may lead by less or not at all."]}}